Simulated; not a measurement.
{"material": "P4/mmm TiAl(110) on P-4m2 InGaP₂(001) [zincblende (100)]", "family": "metals on semiconductors and insulators", "design": {"substrate": "InGaP2", "film": "TiAl", "fit": 1}, "method": "One abrupt interface between two stoichiometric slabs in vacuum, at 0 K, with the film strained to the substrate. Indices are on the axes of each space group's standard setting. Each crystal was relaxed beforehand in r²SCAN+rVV10 in VASP. The learned potential PET-MAD ranked its faces and endings, and with D3 chose the arrangement, and but for magnetic metals and some other magnets set the film's thinning and inner displacements and each slab's far face, which DFT holds as they are. r²SCAN+rVV10 in our DFT code (PAW, 480 eV, dipole correction) relaxed up to 6 Å on each side of the interface, and the same atoms of each slab alone, for up to three pairs of endings. The values are those of the pair with the highest work of separation less the cost of its two cuts, which is the potential's less what the bare slabs gain in DFT. Band edges are those of the unstrained bulk crystals in HSE06, plus any spin–orbit shift from r²SCAN in VASP, lined up by the atoms' potentials in each slab's middle, and followed to the interface along any field there.", "check_against_measurements": {"summary": "The barriers were compared with published measurements on 249 pairs, whatever face was measured and with a pair's two barriers related by its measured gap, and were 0.45 eV off for electrons and 0.53 for holes (root mean square), with the largest misses on wide gaps. Their differences between two substrates under one metal beat predicting none, though for electrons only narrowly without the gaps of over 5 eV, but those between two metals on one substrate didn't: they were 0.44 eV off against 0.38, though 70% of those measured at 0.2 eV or more had the right sign. The works were compared with those of 62 pairs, mostly from liquid drops on ceramics or glass and then raised by 28% (the median by which the solid metals' calculated surface energies exceed their liquids' measured surface tensions), and were 0.76 J/m² too high on average, most of all on nitrides, SiC and diamond, and their differences were worse than predicting none (1.04 against 0.54 J/m²). The dipole is unchecked. Where two metals' barriers were calculated to differ by 0.65 eV or more, the measured difference was typically a third of that, so a ranking of metals is the calculation's, and may not hold in real contacts. The 25 electron barriers that were calculated at 0.6 eV or less, with 1.5 eV or more for holes, were 0.5 eV too low on average. About a fifth of the library was added after this comparison: most of its magnets, ordered alloys and semimetals, every crystal of over 24 atoms, and those with Pr, Nd or a noble gas. Eleven electron barriers with those metals, seven of them Cr's, were then 0.77 eV off, or 0.43 without Cr on BN, which was 2.2 eV too low. Three more were stopped unfinished.", "properties": {"electron barrier": {"bar": "missed, with an error in a change of substrate of 0.63 eV, against a bar of 0.40 and 1.31 for predicting no change", "least_change_taken_as_resolved": "0.65 eV"}, "hole barrier": {"bar": "missed, with an error in a change of substrate of 0.80 eV, against a bar of 0.40 and 1.71 for predicting no change", "least_change_taken_as_resolved": "0.8 eV"}}, "failed": {"a barrier's change between two metals on one substrate": "an error of 0.44 eV, against a bar of 0.40 and 0.38 for predicting no change", "work of separation": "an error in a change of 1.04 J/m², against a bar of 0.45 and 0.54 for predicting no change"}}, "warnings": ["Under this face, InGaP₂'s ordered cell has planes with unlike shares of In and Ga, where a random alloy's are alike. So its bare levels and the values belong to this ordering and ending, and needn't be the alloy's.", "InGaP₂ is a small ordered cell, which stands for a crystal whose mixed atoms are usually disordered. Its gap and band edges may differ from a random one's by a few tenths of an eV.", "Nothing tests how far the two crystals would react in time, or whether this interface could be grown. Other faces, endings or oxygen contents can give very different values."], "caution": "Some of these results are doubtful; see the notes after them.", "substrate": {"formula": "InGaP2", "space_group": "P-4m2", "lattice_lengths_A": [3.985, 3.985, 5.709], "face": "(001)", "cells_in_the_ending": 2, "outer_planes_before_relaxing": "Ga, P₂ at 1.3 Å, In₂ at 2.9 Å", "on_the_relaxed_bare_face": "each element's outermost atom lies at a depth of 0.0 Å for Ga, 0.1 Å for P and 1.7 Å for In", "hse06_gap_eV": 1.78, "r2scan_rvv10_gap_without_spin_orbit_coupling_eV": 1.39, "spin_orbit_coupling_included": true, "bare_ionisation_energy_eV": 5.33, "bare_electron_affinity_eV": 3.55}, "film": {"formula": "TiAl", "space_group": "P4/mmm", "lattice_lengths_A": [2.806, 2.806, 4.061], "face": "(110)", "cells_in_the_ending": 1, "outer_planes_before_relaxing": "TiAl, TiAl at 2.0 Å", "on_the_relaxed_bare_face": "each element's outermost atom lies at a depth of 0.0 Å for Al and 0.0 Å for Ti", "note": "The lattice lengths are the unstrained crystal's, and the bare levels the strained film's.", "bare_work_function_eV": 4.23}, "fit": "2 cells of TiAl(110) on 2 of InGaP₂(001), with [1-11] along [110], in 31.8 Å² and 56 atoms; the film is strained by +0.4% and −1.9% in the plane and +0.9% along its normal", "values": {"electron_barrier_eV": 0.76, "hole_barrier_eV": 1.02, "work_of_separation_J_per_m2": 2.24, "shortest_distance_across_A": 2.58, "interface_dipole_eV": -0.09}, "standard_errors": {}, "definitions": {"electron_barrier_eV": "The substrate's conduction edge less the Fermi level.", "hole_barrier_eV": "The Fermi level less the substrate's valence edge.", "work_of_separation_J_per_m2": "The energy to part the interface into two relaxed slabs, with the film still strained.", "shortest_distance_across_A": "The shortest distance between an atom of the substrate and one of the film.", "interface_dipole_eV": "How far joining raises the film's levels against the substrate's, from where a common vacuum level puts them."}, "search": ["the learned potential PET-MAD, with D3's dispersion, relaxed 32 placings of 2 pairs of endings, and has a work of separation of 2.39 J/m² for this one", "InGaP₂(001) is made neutral by a partly filled outer plane, and ends, before relaxing and in 2 cells of its face, in Ga, P₂ at 1.3 Å, In₂ at 2.9 Å", "TiAl ends, before relaxing and in one cell of its face, in TiAl, TiAl at 2.0 Å", "InGaP₂'s indices are on its ordered cell's axes, and its (001) is the (100) face of its parent zincblende", "TiAl's (110) is (100) on the fcc-like axes that are often used for it"], "other_endings": ["in the same DFT with InGaP₂ ending in In, P₂ at 1.5 Å, Ga₂ at 2.9 Å, which ranks 0.26 J/m² behind: electron barrier 1.19 eV, hole barrier 0.59 eV, dipole −0.07 eV and work of separation 2.04 J/m², with a bare ionisation energy of 4.89 eV for InGaP₂ and Ti–P nearest across (its joined cell's furthest atom, of In, moved 0.83 Å)"], "bonding": "shortest distance across 2.58 Å (Ti–P, the film's atom first); contacts within 1.17 times their covalent radii and 0.7 Å of both atoms' shortest: Ti–P 12.6 per nm² at 2.58–2.60 Å, Ti–Ga 6.3 per nm² at 2.64–2.67 Å, Al–Ga 6.3 per nm² at 2.78 Å", "structure": {"cell_A": [[3.985, 3.985, 0.0], [-3.985, 3.985, 0.0], [0.0, 0.0, 46.08]], "symbols": "Ga P P In In P P Ga Ga P P In In P P Ga Ga P P In In P P Ga Ga P P In In P P Ga Ti Al Ti Al Ti Al Ti Al Ti Al Ti Al Ti Al Ti Al Ti Al Ti Al Ti Al Ti Al", "substrate_atoms": 32, "positions_from_the_learned_potential_A": [[-1.99, 5.98, 6.79], [1.99, 4.18, 6.88], [-1.99, 3.79, 6.88], [-0.0, 7.97, 8.52], [-0.0, 3.98, 8.52], [0.0, 5.97, 10.08], [-0.0, 1.99, 10.08], [1.99, 1.99, 11.38], [-1.99, 1.99, 11.38], [1.99, 3.98, 12.68], [-1.99, 3.98, 12.68], [0.0, 0.0, 14.23], [0.0, 3.98, 14.23], [0.0, 5.98, 15.78], [0.0, 1.99, 15.78], [1.99, 1.99, 17.09], [-1.99, 1.99, 17.09], [1.99, 3.98, 18.39], [-1.99, 3.98, 18.39], [0.0, 0.0, 19.94], [0.0, 3.98, 19.94], [0.0, 5.98, 21.49], [0.0, 1.99, 21.49], [1.99, 1.99, 22.79], [-1.99, 1.99, 22.79], [2.0, 3.97, 24.07], [-1.99, 4.0, 24.14], [0.01, 0.09, 25.71], [-0.01, 4.07, 25.7], [0.01, 6.17, 27.65], [-0.04, 2.19, 27.64], [1.98, 4.31, 27.58], [1.98, 4.23, 39.29], [-0.01, 6.23, 39.28], [-2.0, 2.24, 37.3], [-0.01, 0.25, 37.33], [1.98, 4.24, 35.31], [-0.01, 2.24, 35.31], [-2.0, 2.24, 33.35], [-0.01, 0.25, 33.33], [1.98, 4.23, 31.35], [-0.01, 2.24, 31.37], [-2.0, 2.26, 29.32], [0.02, 0.25, 29.48], [-2.0, 4.23, 39.29], [-0.01, 2.24, 39.28], [1.98, 2.24, 37.3], [-0.01, 4.24, 37.33], [-2.0, 4.24, 35.31], [-0.01, 6.23, 35.31], [1.98, 2.25, 33.35], [-0.01, 4.24, 33.33], [-2.0, 4.24, 31.33], [-0.01, 6.23, 31.37], [1.98, 2.24, 29.25], [-0.05, 4.23, 29.48]], "relaxed_positions_A": [[-1.99, 5.98, 6.79], [1.99, 4.18, 6.88], [-1.99, 3.79, 6.88], [-0.0, 7.97, 8.52], [-0.0, 3.98, 8.52], [0.0, 5.97, 10.08], [-0.0, 1.99, 10.08], [1.99, 1.99, 11.38], [-1.99, 1.99, 11.38], [1.99, 3.98, 12.68], [-1.99, 3.98, 12.68], [0.0, 0.0, 14.23], [0.0, 3.98, 14.23], [0.0, 5.98, 15.78], [0.0, 1.99, 15.78], [1.99, 1.99, 17.09], [-1.99, 1.99, 17.09], [1.99, 3.98, 18.39], [-1.99, 3.98, 18.39], [0.0, 0.0, 19.94], [0.0, 3.98, 19.94], [0.0, 5.98, 21.49], [0.0, 1.99, 21.49], [1.99, 1.99, 22.79], [-1.99, 1.99, 22.79], [1.99, 3.98, 24.06], [-2.0, 4.0, 24.15], [-0.01, 0.11, 25.71], [0.0, 4.09, 25.71], [-0.0, 6.19, 27.69], [-0.02, 2.21, 27.69], [1.98, 4.28, 27.61], [1.98, 4.23, 39.38], [-0.01, 6.22, 39.38], [-2.0, 2.24, 37.39], [-0.01, 0.24, 37.43], [1.98, 4.23, 35.41], [-0.01, 2.24, 35.41], [-2.0, 2.24, 33.44], [-0.01, 0.24, 33.41], [1.98, 4.23, 31.44], [-0.01, 2.24, 31.42], [-2.0, 2.26, 29.36], [0.02, 0.24, 29.52], [-2.01, 4.23, 39.38], [-0.01, 2.23, 39.38], [1.98, 2.24, 37.39], [-0.01, 4.23, 37.43], [-2.0, 4.23, 35.41], [-0.01, 6.22, 35.41], [1.98, 2.24, 33.44], [-0.01, 4.23, 33.41], [-2.0, 4.23, 31.42], [-0.01, 6.22, 31.42], [1.98, 2.23, 29.33], [-0.03, 4.22, 29.52]], "largest_force_eV_per_A": 0.013}, "notes_on_the_results": {"known_limit": "Against measurements of liquid metals on crystals with a gap, this method's works of separation did worse than predicting no change. They are those of ideal, clean faces, and can be many times the measured ones, above all on diamond, SiC and nitrides. ", "warnings": ["InGaP₂'s bare levels, and so the dipole, are those of its partly filled plane, and may be far from a real surface's. So may the line-up, where the crystals hardly bond.", "The joined cell has rearranged, moving an atom of Ga in InGaP₂ by 1.9 Å, and another search could end elsewhere."]}, "run_times": ["structure search with the learned potential PET-MAD and D3 (56 atoms): 157 s on 16 vCPUs (AMD EPYC).", "r²SCAN+rVV10 potentials and edges of a bulk crystal in our DFT code (4 atoms): 5 s on 16 vCPUs (AMD EPYC).", "HSE06 band edges of a bulk crystal in our DFT code (4 atoms): 8 s on 16 vCPUs (AMD EPYC).", "r²SCAN+rVV10 relaxation of a slab in our DFT code, 5 runs (24 to 56 atoms): 21 to 86 s each on 16 vCPUs (AMD EPYC).", "r²SCAN+rVV10 single point of a slab in our DFT code, 5 runs (24 to 56 atoms): 11 to 60 s each on 16 vCPUs (AMD EPYC, Intel Xeon)."]}